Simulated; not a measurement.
{"material": "Cmmm Nb₅B₆(010) on Fm-3m PbSe(110)", "family": "metals on semiconductors and insulators", "design": {"substrate": "PbSe", "film": "Nb5B6", "fit": 1}, "method": "One abrupt interface between two stoichiometric slabs in vacuum, at 0 K, with the film strained to the substrate. Indices are on the axes of each space group's standard setting. Each crystal was relaxed beforehand in r²SCAN+rVV10 in VASP. The learned potential PET-MAD ranked its faces and endings, and with D3 chose the arrangement, and but for magnetic metals and some other magnets set the film's thinning and inner displacements and each slab's far face, which DFT holds as they are. r²SCAN+rVV10 in our DFT code (PAW, 480 eV, dipole correction) relaxed up to 6 Å on each side of the interface, and the same atoms of each slab alone, for up to three pairs of endings. The values are those of the pair with the highest work of separation less the cost of its two cuts, which is the potential's less what the bare slabs gain in DFT. Band edges are those of the unstrained bulk crystals in HSE06, plus any spin–orbit shift, lined up by the atoms' potentials in each slab's middle, and followed to the interface along any field there. The spin–orbit shifts of PbSe are HSE06's own, on that build. They're how far the whole zone's edges move, against the mean potential, when the coupling is turned on.", "check_against_measurements": {"summary": "The barriers were compared with published measurements on 249 pairs, whatever face was measured and with a pair's two barriers related by its measured gap, and were 0.45 eV off for electrons and 0.53 for holes (root mean square), with the largest misses on wide gaps. Their differences between two substrates under one metal beat predicting none, though for electrons only narrowly without the gaps of over 5 eV, but those between two metals on one substrate didn't: they were 0.44 eV off against 0.38, though 70% of those measured at 0.2 eV or more had the right sign. The works were compared with those of 62 pairs, mostly from liquid drops on ceramics or glass and then raised by 28% (the median by which the solid metals' calculated surface energies exceed their liquids' measured surface tensions), and were 0.76 J/m² too high on average, most of all on nitrides, SiC and diamond, and their differences were worse than predicting none (1.04 against 0.54 J/m²). The dipole is unchecked. Where two metals' barriers were calculated to differ by 0.65 eV or more, the measured difference was typically a third of that, so a ranking of metals is the calculation's, and may not hold in real contacts. The 25 electron barriers that were calculated at 0.6 eV or less, with 1.5 eV or more for holes, were 0.5 eV too low on average. About a fifth of the library was added after this comparison: most of its magnets, ordered alloys and semimetals, every crystal of over 24 atoms, and those with Pr, Nd or a noble gas. Eleven electron barriers with those metals, seven of them Cr's, were then 0.77 eV off, or 0.43 without Cr on BN, which was 2.2 eV too low. Three more were stopped unfinished.", "properties": {"electron barrier": {"bar": "missed, with an error in a change of substrate of 0.63 eV, against a bar of 0.40 and 1.31 for predicting no change", "least_change_taken_as_resolved": "0.65 eV"}, "hole barrier": {"bar": "missed, with an error in a change of substrate of 0.80 eV, against a bar of 0.40 and 1.71 for predicting no change", "least_change_taken_as_resolved": "0.8 eV"}}, "failed": {"a barrier's change between two metals on one substrate": "an error of 0.44 eV, against a bar of 0.40 and 0.38 for predicting no change", "work of separation": "an error in a change of 1.04 J/m², against a bar of 0.45 and 0.54 for predicting no change"}}, "known_limit": "Against measurements of liquid metals on crystals with a gap, this method's works of separation did worse than predicting no change. They are those of ideal, clean faces, and can be many times the measured ones, above all on diamond, SiC and nitrides. Our DFT code often warns that a k-mesh, which is shifted off Γ, lacks the crystal's symmetry. For 107 bulk crystals with that warning, the HSE06 gaps were within 0.1 eV of VASP's. Its effect on the slabs is untested.", "warnings": ["Nothing tests how far the two crystals would react in time, or whether this interface could be grown. Other faces, endings or oxygen contents can give very different values."], "caution": "Some of these results are doubtful; see the notes after them.", "substrate": {"formula": "PbSe", "space_group": "Fm-3m", "lattice_lengths_A": [6.145, 6.145, 6.145], "face": "(110)", "cells_in_the_ending": 1, "outer_planes_before_relaxing": "PbSe, PbSe at 2.2 Å", "on_the_relaxed_bare_face": "each element's outermost atom lies at a depth of 0.0 Å for Se and 0.1 Å for Pb", "hse06_gap_eV": 0.15, "r2scan_rvv10_gap_without_spin_orbit_coupling_eV": 0.57, "spin_orbit_coupling_included": true, "bare_ionisation_energy_eV": 4.67, "bare_electron_affinity_eV": 4.51}, "film": {"formula": "Nb5B6", "space_group": "Cmmm", "lattice_lengths_A": [3.152, 22.757, 3.299], "face": "(010)", "cells_in_the_ending": 1, "outer_planes_before_relaxing": "Nb, B at 0.7 Å, B at 1.8 Å, Nb at 2.5 Å", "on_the_relaxed_bare_face": "each element's outermost atom lies at a depth of 0.0 Å for Nb and 0.8 Å for B", "note": "The lattice lengths are the unstrained crystal's, and the bare levels the strained film's.", "bare_work_function_eV": 4.24}, "fit": "8 cells of Nb₅B₆(010) on 3 of PbSe(110), with [100] along [001], in 80.1 Å² and 242 atoms; the film is strained by −1.2% and −2.5% in the plane and +1.0% along its normal", "values": {"electron_barrier_eV": null, "hole_barrier_eV": null, "work_of_separation_J_per_m2": 2.46, "shortest_distance_across_A": 2.66, "interface_dipole_eV": null}, "standard_errors": {"electron_barrier_eV": null, "hole_barrier_eV": null, "interface_dipole_eV": null}, "definitions": {"electron_barrier_eV": "The substrate's conduction edge less the Fermi level.", "hole_barrier_eV": "The Fermi level less the substrate's valence edge.", "work_of_separation_J_per_m2": "The energy to part the interface into two relaxed slabs, with the film still strained.", "shortest_distance_across_A": "The shortest distance between an atom of the substrate and one of the film.", "interface_dipole_eV": "How far joining raises the film's levels against the substrate's, from where a common vacuum level puts them.", "standard_errors": "Rough allowances for tied endings, a field in a slab, charge in r²SCAN's bands or a semimetal's gap on the k-mesh. They aren't statistical, and leave out the method's own error."}, "search": ["the learned potential PET-MAD, with D3's dispersion, relaxed 32 placings of 2 pairs of endings, and has a work of separation of 2.43 J/m² for this one", "PbSe ends, before relaxing and in one cell of its face, in PbSe, PbSe at 2.2 Å", "Nb₅B₆ ends, before relaxing and in one cell of its face, in Nb, B at 0.7 Å, B at 1.8 Å, Nb at 2.5 Å"], "other_endings": null, "bonding": "shortest distance across 2.66 Å (Nb–Se, the film's atom first); contacts within 1.17 times their covalent radii and 0.7 Å of both atoms' shortest: Nb–Se 15.0 per nm² at 2.66–3.00 Å, Nb–Pb 13.7 per nm² at 2.91–3.45 Å", "structure": {"cell_A": [[0.0, 6.145, 0.0], [-13.036, 0.0, 0.0], [0.0, 0.0, 60.48]], "symbols": "Pb Se Pb Se Pb Se Pb Se Pb Se Pb Se Pb Se Pb Se Pb Se Pb Se Pb Se Pb Se Pb Se Pb Se Pb Se Pb Se Pb Se Pb Se Pb Se Pb Se Pb Se Pb Se Pb Se Pb Se Pb Se Pb Se Pb Se Pb Se Pb Se Pb Se Pb Se Pb Se Pb Se Nb B B Nb B B Nb Nb B B Nb Nb B B Nb B B Nb Nb B B Nb Nb B B Nb B B Nb Nb B B Nb Nb B B Nb B B Nb Nb B B Nb Nb B B Nb B B Nb Nb B B Nb Nb B B Nb B B Nb Nb B B Nb Nb B B Nb B B Nb Nb B B Nb Nb B B Nb B B Nb Nb B B Nb Nb B B Nb B B Nb Nb B B Nb Nb B B Nb B B Nb Nb B B Nb Nb B B Nb B B Nb Nb B B Nb Nb B B Nb B B Nb Nb B B Nb Nb B B Nb B B Nb Nb B B Nb Nb B B Nb B B Nb Nb B B Nb Nb B B Nb B B Nb Nb B B Nb Nb B B Nb B B Nb Nb B B Nb", "substrate_atoms": 66, "positions_from_the_learned_potential_A": [[-8.69, 0.2, 7.59], [-8.69, 2.99, 7.55], [-6.52, 3.08, 9.5], [-6.52, 6.14, 9.52], [-8.69, 0.03, 11.9], [-8.69, 3.04, 11.9], [-6.52, 3.07, 13.99], [-6.52, 0.0, 13.99], [-8.69, 0.0, 16.16], [-8.69, 3.07, 16.16], [-6.52, 3.07, 18.33], [-6.52, 0.0, 18.33], [-8.69, 0.0, 20.5], [-8.69, 3.07, 20.5], [-6.52, 3.07, 22.68], [-6.52, 0.0, 22.68], [-8.68, 0.03, 24.97], [-8.68, 3.13, 25.03], [-6.56, 2.87, 27.06], [-6.51, 0.03, 27.02], [-9.22, 4.99, 29.39], [-9.06, 1.94, 30.04], [-4.34, 0.2, 7.59], [-4.35, 2.99, 7.55], [-2.18, 3.08, 9.5], [-2.17, 6.14, 9.52], [-4.34, 0.03, 11.9], [-4.34, 3.04, 11.9], [-2.17, 3.07, 13.99], [-2.17, 0.0, 13.99], [-4.35, 0.0, 16.16], [-4.35, 3.07, 16.16], [-2.17, 3.07, 18.33], [-2.17, 0.0, 18.33], [-4.35, 0.0, 20.5], [-4.35, 3.07, 20.5], [-2.17, 3.07, 22.68], [-2.17, 0.0, 22.68], [-4.33, 6.11, 25.04], [-4.36, 3.05, 25.09], [-2.17, 2.83, 27.06], [-2.15, 0.01, 26.97], [-5.9, 5.0, 29.93], [-2.97, 1.92, 30.08], [-13.03, 0.2, 7.59], [-0.0, 2.99, 7.55], [-10.87, 3.08, 9.5], [-10.86, 6.14, 9.52], [-13.03, 0.03, 11.9], [-13.03, 3.04, 11.9], [-10.86, 3.07, 13.99], [-10.86, 0.0, 13.99], [0.0, 0.0, 16.16], [0.0, 3.07, 16.16], [-10.86, 3.07, 18.33], [-10.86, 0.0, 18.33], [0.0, 0.0, 20.5], [0.0, 3.07, 20.5], [-10.86, 3.07, 22.68], [-10.86, 0.0, 22.68], [-0.07, 0.01, 24.95], [-0.02, 3.11, 24.96], [-10.92, 2.96, 26.97], [-10.9, 0.16, 26.86], [-12.73, 4.99, 29.54], [-12.56, 1.95, 30.07], [-2.75, 1.87, 52.93], [-1.13, 0.33, 52.2], [-1.12, 1.87, 51.26], [-2.75, 0.34, 50.35], [-1.13, 1.87, 49.44], [-1.13, 3.41, 48.49], [-2.75, 1.87, 47.74], [-1.12, 0.34, 45.91], [-2.75, 1.87, 45.14], [-2.75, 3.41, 44.11], [-1.13, 1.87, 43.34], [-2.75, 0.34, 41.51], [-1.12, 1.87, 40.75], [-1.12, 0.34, 39.79], [-2.75, 1.87, 38.88], [-1.12, 3.41, 37.97], [-1.12, 1.87, 37.01], [-2.75, 0.33, 36.28], [-1.11, 1.87, 34.45], [-2.74, 0.33, 33.68], [-2.74, 1.87, 32.85], [-1.18, 0.44, 31.79], [-12.53, 1.87, 52.93], [-10.9, 0.33, 52.2], [-10.9, 1.87, 51.26], [-12.53, 0.34, 50.35], [-10.9, 1.87, 49.44], [-10.9, 3.41, 48.49], [-12.53, 1.87, 47.74], [-10.9, 0.34, 45.91], [-12.53, 1.87, 45.14], [-12.53, 3.41, 44.11], [-10.9, 1.87, 43.34], [-12.53, 0.34, 41.51], [-10.9, 1.87, 40.75], [-10.9, 0.34, 39.79], [-12.53, 1.87, 38.88], [-10.9, 3.41, 37.97], [-10.9, 1.87, 37.01], [-12.53, 0.33, 36.27], [-10.92, 1.87, 34.44], [-12.53, 0.33, 33.57], [-12.54, 1.87, 32.77], [-10.87, 0.43, 31.76], [-9.27, 1.87, 52.93], [-7.64, 0.33, 52.2], [-7.64, 1.87, 51.26], [-9.27, 0.34, 50.35], [-7.64, 1.87, 49.44], [-7.64, 3.41, 48.49], [-9.27, 1.87, 47.74], [-7.64, 0.34, 45.91], [-9.27, 1.87, 45.14], [-9.27, 3.41, 44.11], [-7.64, 1.87, 43.34], [-9.27, 0.34, 41.51], [-7.64, 1.87, 40.75], [-7.64, 0.34, 39.79], [-9.27, 1.87, 38.88], [-7.64, 3.41, 37.97], [-7.64, 1.87, 37.01], [-9.27, 0.33, 36.27], [-7.64, 1.87, 34.43], [-9.28, 0.33, 33.64], [-9.3, 1.87, 32.81], [-7.69, 0.39, 31.83], [-6.01, 1.87, 52.93], [-4.39, 0.33, 52.2], [-4.38, 1.87, 51.26], [-6.01, 0.34, 50.35], [-4.38, 1.87, 49.44], [-4.38, 3.41, 48.49], [-6.01, 1.87, 47.74], [-4.38, 0.34, 45.91], [-6.01, 1.87, 45.14], [-6.01, 3.41, 44.11], [-4.38, 1.87, 43.34], [-6.01, 0.34, 41.51], [-4.38, 1.87, 40.75], [-4.38, 0.34, 39.79], [-6.01, 1.87, 38.88], [-4.38, 3.41, 37.97], [-4.38, 1.87, 37.01], [-6.01, 0.33, 36.27], [-4.4, 1.87, 34.44], [-6.01, 0.34, 33.6], [-6.01, 1.87, 32.67], [-4.32, 0.39, 31.85], [-2.75, 4.94, 52.93], [-1.13, 3.41, 52.2], [-1.12, 4.94, 51.26], [-2.75, 3.41, 50.35], [-1.13, 4.94, 49.44], [-1.13, 0.33, 48.49], [-2.75, 4.94, 47.74], [-1.12, 3.41, 45.91], [-2.75, 4.94, 45.14], [-2.75, 0.34, 44.11], [-1.13, 4.94, 43.34], [-2.75, 3.41, 41.51], [-1.12, 4.94, 40.75], [-1.12, 3.41, 39.79], [-2.75, 4.94, 38.88], [-1.12, 0.34, 37.97], [-1.12, 4.94, 37.01], [-2.75, 3.41, 36.27], [-1.1, 4.94, 34.37], [-2.75, 3.42, 33.68], [-2.75, 4.95, 32.66], [-1.19, 3.3, 31.8], [-12.53, 4.94, 52.93], [-10.9, 3.41, 52.2], [-10.9, 4.94, 51.26], [-12.53, 3.41, 50.35], [-10.9, 4.94, 49.44], [-10.9, 0.33, 48.49], [-12.53, 4.94, 47.74], [-10.9, 3.41, 45.91], [-12.53, 4.94, 45.14], [-12.53, 0.34, 44.11], [-10.9, 4.94, 43.34], [-12.53, 3.41, 41.51], [-10.9, 4.94, 40.75], [-10.9, 3.41, 39.79], [-12.53, 4.94, 38.88], [-10.9, 0.34, 37.97], [-10.9, 4.94, 37.01], [-12.53, 3.41, 36.27], [-10.91, 4.94, 34.36], [-12.53, 3.41, 33.57], [-12.54, 4.94, 32.6], [-10.87, 3.31, 31.77], [-9.27, 4.94, 52.93], [-7.64, 3.41, 52.2], [-7.64, 4.94, 51.26], [-9.27, 3.41, 50.35], [-7.64, 4.94, 49.44], [-7.64, 0.33, 48.49], [-9.27, 4.94, 47.74], [-7.64, 3.41, 45.91], [-9.27, 4.94, 45.14], [-9.27, 0.34, 44.11], [-7.64, 4.94, 43.34], [-9.27, 3.41, 41.51], [-7.64, 4.94, 40.75], [-7.64, 3.41, 39.79], [-9.27, 4.94, 38.88], [-7.64, 0.34, 37.97], [-7.64, 4.94, 37.01], [-9.27, 3.41, 36.27], [-7.65, 4.94, 34.39], [-9.28, 3.41, 33.65], [-9.27, 4.94, 32.67], [-7.68, 3.35, 31.85], [-6.01, 4.94, 52.93], [-4.39, 3.41, 52.2], [-4.38, 4.94, 51.26], [-6.01, 3.41, 50.35], [-4.38, 4.94, 49.44], [-4.38, 0.33, 48.49], [-6.01, 4.94, 47.74], [-4.38, 3.41, 45.91], [-6.01, 4.94, 45.14], [-6.01, 0.34, 44.11], [-4.38, 4.94, 43.34], [-6.01, 3.41, 41.51], [-4.38, 4.94, 40.75], [-4.38, 3.41, 39.79], [-6.01, 4.94, 38.88], [-4.38, 0.34, 37.97], [-4.38, 4.94, 37.01], [-6.01, 3.41, 36.27], [-4.39, 4.95, 34.4], [-6.01, 3.41, 33.61], [-6.01, 4.94, 32.66], [-4.32, 3.37, 31.86]], "relaxed_positions_A": [[-8.69, 0.2, 7.59], [-8.69, 2.99, 7.55], [-6.52, 3.08, 9.5], [-6.52, 6.14, 9.52], [-8.69, 0.03, 11.9], [-8.69, 3.04, 11.9], [-6.52, 3.07, 13.99], [-6.52, 0.0, 13.99], [-8.69, 0.0, 16.16], [-8.69, 3.07, 16.16], [-6.52, 3.07, 18.33], [-6.52, 0.0, 18.33], [-8.69, 0.0, 20.5], [-8.69, 3.07, 20.5], [-6.52, 3.07, 22.68], [-6.52, 0.0, 22.68], [-8.71, -0.05, 24.93], [-8.68, 3.06, 25.01], [-6.58, 2.86, 27.06], [-6.52, -0.09, 27.07], [-9.28, 5.03, 29.3], [-9.05, 2.0, 29.96], [-4.34, 0.2, 7.59], [-4.35, 2.99, 7.55], [-2.18, 3.08, 9.5], [-2.17, 6.14, 9.52], [-4.34, 0.03, 11.9], [-4.34, 3.04, 11.9], [-2.17, 3.07, 13.99], [-2.17, 0.0, 13.99], [-4.35, 0.0, 16.16], [-4.35, 3.07, 16.16], [-2.17, 3.07, 18.33], [-2.17, 0.0, 18.33], [-4.35, 0.0, 20.5], [-4.35, 3.07, 20.5], [-2.17, 3.07, 22.68], [-2.17, 0.0, 22.68], [-4.31, 6.04, 25.06], [-4.37, 3.0, 25.11], [-2.15, 2.81, 27.08], [-2.14, -0.04, 27.02], [-5.94, 5.07, 29.85], [-3.0, 1.93, 30.05], [-13.03, 0.2, 7.59], [-0.0, 2.99, 7.55], [-10.87, 3.08, 9.5], [-10.86, 6.14, 9.52], [-13.03, 0.03, 11.9], [-13.03, 3.04, 11.9], [-10.86, 3.07, 13.99], [-10.86, 0.0, 13.99], [0.0, 0.0, 16.16], [0.0, 3.07, 16.16], [-10.86, 3.07, 18.33], [-10.86, 0.0, 18.33], [0.0, 0.0, 20.5], [0.0, 3.07, 20.5], [-10.86, 3.07, 22.68], [-10.86, 0.0, 22.68], [-0.08, -0.05, 24.96], [-0.01, 3.06, 24.96], [-10.93, 2.92, 26.98], [-10.89, 0.1, 26.87], [-12.83, 4.98, 29.41], [-12.56, 1.99, 29.95], [-2.75, 1.89, 52.9], [-1.13, 0.35, 52.18], [-1.12, 1.89, 51.24], [-2.75, 0.35, 50.33], [-1.13, 1.89, 49.42], [-1.13, 3.42, 48.46], [-2.75, 1.89, 47.72], [-1.12, 0.35, 45.88], [-2.75, 1.89, 45.11], [-2.75, 3.42, 44.09], [-1.13, 1.89, 43.32], [-2.75, 0.35, 41.48], [-1.12, 1.89, 40.73], [-1.12, 0.35, 39.77], [-2.75, 1.89, 38.86], [-1.12, 3.42, 37.94], [-1.13, 1.89, 36.98], [-2.75, 0.35, 36.24], [-1.11, 1.89, 34.4], [-2.75, 0.34, 33.61], [-2.74, 1.89, 32.78], [-1.17, 0.45, 31.73], [-12.53, 1.89, 52.9], [-10.9, 0.35, 52.18], [-10.9, 1.89, 51.24], [-12.53, 0.35, 50.33], [-10.9, 1.89, 49.42], [-10.9, 3.42, 48.46], [-12.53, 1.89, 47.72], [-10.9, 0.35, 45.88], [-12.53, 1.89, 45.11], [-12.53, 3.42, 44.09], [-10.9, 1.89, 43.32], [-12.53, 0.35, 41.48], [-10.9, 1.89, 40.73], [-10.9, 0.35, 39.77], [-12.53, 1.89, 38.86], [-10.9, 3.42, 37.94], [-10.9, 1.89, 36.98], [-12.53, 0.35, 36.24], [-10.92, 1.89, 34.39], [-12.54, 0.34, 33.53], [-12.54, 1.88, 32.71], [-10.88, 0.43, 31.73], [-9.27, 1.89, 52.9], [-7.64, 0.35, 52.18], [-7.64, 1.89, 51.24], [-9.27, 0.35, 50.33], [-7.64, 1.89, 49.42], [-7.64, 3.42, 48.46], [-9.27, 1.89, 47.72], [-7.64, 0.35, 45.88], [-9.27, 1.89, 45.11], [-9.27, 3.42, 44.09], [-7.64, 1.89, 43.32], [-9.27, 0.35, 41.48], [-7.64, 1.89, 40.73], [-7.64, 0.35, 39.77], [-9.27, 1.89, 38.86], [-7.64, 3.42, 37.94], [-7.64, 1.89, 36.98], [-9.27, 0.35, 36.24], [-7.63, 1.89, 34.39], [-9.28, 0.34, 33.59], [-9.29, 1.89, 32.75], [-7.67, 0.4, 31.79], [-6.01, 1.89, 52.9], [-4.39, 0.35, 52.18], [-4.38, 1.89, 51.24], [-6.01, 0.35, 50.33], [-4.38, 1.89, 49.42], [-4.38, 3.42, 48.46], [-6.01, 1.89, 47.72], [-4.38, 0.35, 45.88], [-6.01, 1.89, 45.11], [-6.01, 3.42, 44.09], [-4.38, 1.89, 43.32], [-6.01, 0.35, 41.48], [-4.38, 1.89, 40.73], [-4.38, 0.35, 39.77], [-6.01, 1.89, 38.86], [-4.38, 3.42, 37.94], [-4.38, 1.89, 36.98], [-6.01, 0.35, 36.24], [-4.39, 1.89, 34.39], [-6.01, 0.36, 33.56], [-6.0, 1.89, 32.61], [-4.34, 0.38, 31.8], [-2.75, 4.96, 52.9], [-1.13, 3.42, 52.18], [-1.12, 4.96, 51.24], [-2.75, 3.42, 50.33], [-1.13, 4.96, 49.42], [-1.13, 0.35, 48.46], [-2.75, 4.96, 47.72], [-1.12, 3.42, 45.88], [-2.75, 4.96, 45.11], [-2.75, 0.35, 44.09], [-1.13, 4.96, 43.32], [-2.75, 3.43, 41.48], [-1.12, 4.96, 40.73], [-1.12, 3.42, 39.77], [-2.75, 4.96, 38.86], [-1.12, 0.35, 37.94], [-1.13, 4.96, 36.98], [-2.75, 3.43, 36.24], [-1.11, 4.96, 34.33], [-2.75, 3.44, 33.61], [-2.75, 4.96, 32.61], [-1.17, 3.32, 31.74], [-12.53, 4.96, 52.9], [-10.9, 3.42, 52.18], [-10.9, 4.96, 51.24], [-12.53, 3.42, 50.33], [-10.9, 4.96, 49.42], [-10.9, 0.35, 48.46], [-12.53, 4.96, 47.72], [-10.9, 3.42, 45.88], [-12.53, 4.96, 45.11], [-12.53, 0.35, 44.09], [-10.9, 4.96, 43.32], [-12.53, 3.43, 41.48], [-10.9, 4.96, 40.73], [-10.9, 3.42, 39.77], [-12.53, 4.96, 38.86], [-10.9, 0.35, 37.94], [-10.9, 4.96, 36.98], [-12.53, 3.43, 36.24], [-10.91, 4.96, 34.33], [-12.53, 3.43, 33.54], [-12.53, 4.96, 32.58], [-10.88, 3.32, 31.72], [-9.27, 4.96, 52.9], [-7.64, 3.42, 52.18], [-7.64, 4.96, 51.24], [-9.27, 3.42, 50.33], [-7.64, 4.96, 49.42], [-7.64, 0.35, 48.46], [-9.27, 4.96, 47.72], [-7.64, 3.42, 45.88], [-9.27, 4.96, 45.11], [-9.27, 0.35, 44.09], [-7.64, 4.96, 43.32], [-9.27, 3.43, 41.48], [-7.64, 4.96, 40.73], [-7.64, 3.42, 39.77], [-9.27, 4.96, 38.86], [-7.64, 0.35, 37.94], [-7.64, 4.96, 36.98], [-9.27, 3.43, 36.24], [-7.65, 4.96, 34.37], [-9.28, 3.43, 33.59], [-9.28, 4.96, 32.61], [-7.66, 3.38, 31.79], [-6.01, 4.96, 52.9], [-4.39, 3.42, 52.18], [-4.38, 4.96, 51.24], [-6.01, 3.42, 50.33], [-4.38, 4.96, 49.42], [-4.38, 0.35, 48.46], [-6.01, 4.96, 47.72], [-4.38, 3.42, 45.88], [-6.01, 4.96, 45.11], [-6.01, 0.35, 44.09], [-4.38, 4.96, 43.32], [-6.01, 3.43, 41.48], [-4.38, 4.96, 40.73], [-4.38, 3.42, 39.77], [-6.01, 4.96, 38.86], [-4.38, 0.35, 37.94], [-4.38, 4.96, 36.98], [-6.01, 3.43, 36.24], [-4.38, 4.96, 34.38], [-6.01, 3.43, 33.56], [-6.02, 4.96, 32.64], [-4.34, 3.42, 31.79]], "largest_force_eV_per_A": 0.043}, "notes_on_the_results": {"warnings": ["Spin–orbit coupling may close or invert PbSe's gap, so its edges may be out by a few tenths of an eV.", "The joined cell has rearranged, moving an atom of Pb in PbSe by 2.0 Å, and another search could end elsewhere.", "The crystals have begun to react or mix, and the values include that. These atoms have lost at least half of their shortest bonds to their own crystal, and are bonded to the other: 1 Pb of PbSe (from Se to Nb) and 1 Se of PbSe (from Pb to Nb).", "The comparison with measurements had no search of the whole zone, and took every spin–orbit shift from r²SCAN, so it doesn't test how the edges of PbSe are found here."], "why_null": "Values of electron_barrier_eV, hole_barrier_eV, interface_dipole_eV and other_endings that aren't known to be sound are left out."}, "run_times": ["structure search with the learned potential PET-MAD and D3 (242 atoms): 373 s on 16 vCPUs (Intel Xeon).", "r²SCAN+rVV10 potentials and edges of a bulk crystal in our DFT code (2 atoms): 4 s on 16 vCPUs (AMD EPYC).", "HSE06 band edges of a bulk crystal in our DFT code (2 atoms): 6 s on 16 vCPUs (AMD EPYC).", "r²SCAN+rVV10 relaxation of a slab in our DFT code, 5 runs (66 to 242 atoms): 137 to 3,736 s each on 16 vCPUs (AMD EPYC, Intel Xeon).", "r²SCAN+rVV10 single point of a slab in our DFT code, 2 runs (242 atoms): 304 to 547 s each on 60 vCPUs (Intel Xeon).", "r²SCAN+rVV10 single point of a slab in our DFT code, 3 runs (66 to 176 atoms): 113 to 228 s each on 16 vCPUs (Intel Xeon).", "HSE06 band edges of PbSe, at listed points and over the zone, in our DFT code (2 atoms): 9 s on 16 vCPUs (Intel Xeon).", "HSE06 band edges of PbSe over the zone, without and with spin–orbit coupling, each started from r²SCAN, in our DFT code (2 atoms): 41 s on 16 vCPUs (Intel Xeon)."]}